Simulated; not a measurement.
{"formula": "Y2MgZrO6", "space_group": "P2_1/c", "property": "orbital make-up of the electronic states", "method": {"name": "r²SCAN, with Löwdin's projections of the states", "program": "our DFT code", "known_error": "In our tests on 61 crystals, our DFT code and VASP agreed within 0.05 eV on a centre and 1 point on a share nine times in ten, but another choice of orbitals often changes a share by 10 to 60% of itself, and typically moves a centre by 0.1 eV, or by 0.3 for an early metal's d and 0.7 for a metal's p."}, "notes": ["Our DFT code projects the states on free atoms' orbitals, made orthogonal by Löwdin's method, and our own script averages over energy, so counts and shares are approximate.", "A shell's centre is the mean energy of the middle 80% of its filled states, over all its element's atoms, and its marks are the means around their 10% and 90% points. Its count includes its share of the bonds, so a formally empty shell has one too.", "What a shell has below the lowest energy that is counted, as in the 2s bands of N, O and F, is left out, so its count can be short.", "Energies are from the valence-band top, and states are counted down to −12 eV. A shell may have gaps between its marks, so its centre is a mean and needn't be a level. Weight in a distant band can pull a mark far out, and the centre too.", "The shares of the highest filled and the lowest empty state are means over any states that are degenerate with them. Those within 0.3 eV can differ, since a flatter band nearby can outweigh that state.", "The rest of the states lies in shells that aren't named, such as most elements' outer s, or in no orbital, as between the atoms. Most metals' empty p shells aren't projected on, so their neighbours' counts and shares take in part of that weight.", "The d shell of Y is wide enough to take in part of the neighbours' states, so its weight in the filled states can be too high.", "The remaining notes are on the crystal's structure and ground state.", "The gap in r²SCAN is typically 20 to 30% too narrow, by our tests."], "structure": {"cell": {"a": 5.408, "b": 5.687, "c": 9.517, "beta": 123.51}, "sites": [["Y", "4e", 0.2239, 0.0629, 0.7464], ["Mg", "2a", 0, 0, 0], ["Zr", "2d", 0.5, 0, 0.5], ["O", "4e", 0.1273, 0.1948, 0.4361], ["O", "4e", 0.2343, 0.6977, 0.4281], ["O", "4e", 0.3825, 0.0566, 0.252]], "relaxed_in": "r²SCAN", "starting_structure": "a guess, made by putting other elements into a known structure and scaling its cell"}, "values": {"filled_shells": {"Y 4d": {"electrons_per_atom": 1.2, "centre_eV": -2.18, "lower_mark_eV": -3.5, "upper_mark_eV": -0.8}, "Zr 4d": {"electrons_per_atom": 1.8, "centre_eV": -2.67, "lower_mark_eV": -3.6, "upper_mark_eV": -1.3}, "O 2p": {"electrons_per_atom": 5.0, "centre_eV": -1.58, "lower_mark_eV": -3.2, "upper_mark_eV": -0.3}}, "shares_within_0.3_eV_of_the_valence_band_top_percent": {"O 2p": 96, "Y 4d": 2, "the rest": 2}, "shares_within_0.3_eV_of_the_conduction_band_bottom_percent": {"Zr 4d": 52, "Y 4d": 30, "O 2p": 14, "the rest": 4}, "shares_of_the_highest_filled_state_percent": {"O 2p": 96, "Y 4d": 2, "the rest": 2}, "shares_of_the_lowest_empty_state_percent": {"Zr 4d": 50, "Y 4d": 35, "O 2p": 10, "the rest": 5}}, "ground_state": {"method": "r²SCAN", "program": "our DFT code", "energy_above_hull_meV_per_atom": 51, "magnetic_order": "none"}, "run_times": {"this_property": ["Our DFT code, r²SCAN single point with density of states (20 atoms, 100 k-points, 700-point k-mesh for the density of states): 37 s on 16 vCPUs (AMD EPYC)."]}}